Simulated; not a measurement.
{"subject": "Diffusion of the Al vacancy along the coincidence interface of IrAl(110) with Ta-terminated WC-type TaN(0001)", "series": ["Vacancies, alone or with a guest, diffusing along the coincidence interface of IrAl(110) with Ta-terminated WC-type TaN(0001), in which the moving element changes", "Diffusion of the Al vacancy along interfaces of IrAl (CsCl type), in which the liner or cap changes"], "method": "Plane-wave PAW r²SCAN in our DFT code, at a cutoff of 570 eV, with no spin–orbit coupling, zero-point energy, tunnelling or entropy. The periodic cell has 220 sites and one defect, 9.9 Å from its images. Its size is fixed, as are the atoms at its second interface, 13.0 Å away through the IrAl and 11.1 Å on the other side. The perfect crystal's cell has 128 sites, and meshes that are about as dense. A learned potential proposed the defect's forms and the hops between them, some of several atoms at once, from 4.5 Å into the IrAl, where heights are negative, to 1.0 Å beyond the interface. An optimiser of ours then relaxed on r²SCAN's forces the forms that might be lowest, and the forms and saddles of the lowest routes, aiming at 0.03 eV/Å, on 4 k-points and with a Gaussian smearing of 0.25 eV. Those runs had no spin. Each relaxed hop was traced from end to end, in steps that move no atom by more than about 1 Å, so a short one may have no points but its ends and its top. No frequencies were calculated. Each energy is a single point on 21 k-points, with a search for lower electronic states, extrapolated from a smearing of 0.15 eV. There the program solves a few k-points and interpolates to the rest, and the search's trials take a coarser mesh. The other methods are such single points on r²SCAN's deciding structures, on 21 k-points, scaled to their own volume of IrAl: PBEsol (480 eV, lengths × 0.9984) and RPBE (480 eV, lengths × 1.0128). Lengths, charges and moments are r²SCAN's. A route is a chain of hops that carries the defect on without end, at least partly along the named direction, and its migration barrier is its highest point over that defect's lowest form. Either element could hop into the vacancy, making antisites near it (up to three in the search's starts), so the defect is any such group that lacks one Al atom, and it travels whole. Routes that need a second vacancy are left out. The clean interface has the crystal's composition, and a strongly bound defect may mean that a real one doesn't. Each migration barrier counts from the lowest state in its own cell, so where the interface binds the mover it can have a higher one than the crystal and still carry more.", "known_errors": "In random cases without a gap, a second search, twice as hard and on another potential, changed the easiest direction's value by 0.03 eV on average (2% of the mean value), and by over 0.1 eV in 4 of 32, and the other direction's by 0.02 eV on average (1% of the mean value), and by over 0.1 eV in 3 of 32. In tests, mostly of metals' grain boundaries, a new search in a cell of about twice the area changed the easiest direction's value by 0.15 eV on average (8% of the mean value), and by over 0.1 eV in 7 of 12, and the other direction's by 0.13 eV on average (6% of the mean value), and by over 0.1 eV in 3 of 11. One ordered boundary or interface at 0 K isn't a real one, which is more disordered and has many routes. Perfect IrAl is barely stable against vacancies, and in r²SCAN slightly unstable. ", "lab_check": "This sort missed its lab check, of activation energies along wires' interfaces. Differences between liners or caps were off by 0.39 eV, or 128% of their measured size. Real liners and caps are often amorphous, and ours are crystals.", "clean_interface": {"method": "r²SCAN", "surface_cells_of_wire_and_partner": [9, 16], "angle_between_their_shortest_lattice_vectors_deg": 5.9, "wire_strain_percent": 0, "partner_principal_strains_percent": [-0.4, -4.2], "wire_thickness_A": 13.0, "partner_thickness_A": 11.1, "wire_atoms_in_a_full_layer": 18, "wire_atoms_added_at_the_interface": 0, "wires_outer_layers": [{"atoms": 18, "spacing_from_the_partners_first_layer_A": 2.38}], "pairs_across_the_interface": {"Al-N": {"shortest_A": 3.87}, "Al-Ta": {"shortest_A": 2.74, "within_3.49_A": {"pairs_per_nm2": 24.5, "mean_A": 2.96}}, "Ir-N": {"shortest_A": 3.82}, "Ir-Ta": {"shortest_A": 2.73, "within_3.73_A": {"pairs_per_nm2": 27.2, "mean_A": 3.01}}}, "work_of_separation_J_m2": 4.76, "work_of_parting_one_layer_within_the_wire_J_m2": 3.9, "found_by": "learned potentials' searches over translations and the number of the wire's formula units, with the lowest forms relaxed in r²SCAN. The orientation and termination were chosen, and the interface was kept sharp."}, "doubts": ["Some of these results are doubtful; see the notes after them."], "in_the_perfect_crystal": [{"defect": "the Al vacancy", "searched": {"PET-MAD": {"starts": 131, "forms": 93, "paths": 24}, "r²SCAN": {"forms": 8, "paths": 1}}, "forms": [{"form": "A", "emptiest_Al_site_before_it_was_emptied": {"neighbours_A": {"Ir": [2.59, 2.59, 2.59, 2.59, 2.59, 2.59, 2.59, 2.59], "Al": [2.99, 2.99, 2.99, 2.99, 2.99, 2.99]}, "next_atom_beyond_those_A": 4.23, "Voronoi_volume_A3": 13.4}, "nearest_atom_to_that_site_now_A": 2.6, "over_the_lowest_form_eV": {"r²SCAN": 0.0}}, {"form": "B", "antisites": ["Ir on Al, 2.6 Å from the empty site"], "element_of_the_empty_site": "Ir", "emptiest_Ir_site_before_it_was_emptied": {"neighbours_A": {"Al": [2.59, 2.59, 2.59, 2.59, 2.59, 2.59, 2.59, 2.59], "Ir": [2.99, 2.99, 2.99, 2.99, 2.99, 2.99]}, "next_atom_beyond_those_A": 4.23, "Voronoi_volume_A3": 13.4}, "nearest_atom_to_that_site_now_A": 2.02, "over_the_lowest_form_eV": {"r²SCAN": 2.15}}, {"form": "C", "emptiest_Al_site_before_it_was_emptied": {"neighbours_A": {"Ir": [2.59, 2.59, 2.59, 2.59, 2.59, 2.59, 2.59, 2.59], "Al": [2.99, 2.99, 2.99, 2.99, 2.99, 2.99]}, "next_atom_beyond_those_A": 4.23, "Voronoi_volume_A3": 13.4}, "nearest_atom_to_that_site_now_A": 1.73, "over_the_lowest_form_eV": {"r²SCAN": 3.07}}, {"form": "D", "antisites": ["Ir on Al, 5.0 Å from the empty site"], "element_of_the_empty_site": "Ir", "emptiest_Ir_site_before_it_was_emptied": {"neighbours_A": {"Al": [2.59, 2.59, 2.59, 2.59, 2.59, 2.59, 2.59, 2.59], "Ir": [2.99, 2.99, 2.99, 2.99, 2.99, 2.99]}, "next_atom_beyond_those_A": 4.23, "Voronoi_volume_A3": 13.4}, "nearest_atom_to_that_site_now_A": 2.45, "over_the_lowest_form_eV": {"r²SCAN": 3.24}}, {"form": "E", "antisites": ["Al on Ir, 5.0 Å from the empty site", "Ir on Al, 5.2 Å from the empty site"], "element_of_the_empty_site": "Al", "emptiest_Al_site_before_it_was_emptied": {"neighbours_A": {"Ir": [2.59, 2.59, 2.59, 2.59, 2.59, 2.59, 2.59, 2.59], "Al": [2.99, 2.99, 2.99, 2.99, 2.99, 2.99]}, "next_atom_beyond_those_A": 4.23, "Voronoi_volume_A3": 13.4}, "nearest_atom_to_that_site_now_A": 2.44, "over_the_lowest_form_eV": {"r²SCAN": 4.42}}, {"form": "F", "antisites": ["Al on Ir, 5.0 Å from the empty site", "Ir on Al, 4.2 Å from the empty site"], "element_of_the_empty_site": "Al", "emptiest_Al_site_before_it_was_emptied": {"neighbours_A": {"Ir": [2.59, 2.59, 2.59, 2.59, 2.59, 2.59, 2.59, 2.59], "Al": [2.99, 2.99, 2.99, 2.99, 2.99, 2.99]}, "next_atom_beyond_those_A": 4.23, "Voronoi_volume_A3": 13.4}, "nearest_atom_to_that_site_now_A": 2.5, "over_the_lowest_form_eV": {"r²SCAN": 4.47}}, {"form": "G", "antisites": ["Al on Ir, 5.0 Å from the empty site", "Ir on Al, 3.0 Å from the empty site"], "element_of_the_empty_site": "Al", "emptiest_Al_site_before_it_was_emptied": {"neighbours_A": {"Ir": [2.59, 2.59, 2.59, 2.59, 2.59, 2.59, 2.59, 2.59], "Al": [2.99, 2.99, 2.99, 2.99, 2.99, 2.99]}, "next_atom_beyond_those_A": 4.23, "Voronoi_volume_A3": 13.4}, "nearest_atom_to_that_site_now_A": 2.5, "over_the_lowest_form_eV": {"r²SCAN": 4.69}}, {"form": "H", "antisites": ["Al on Ir, 3.0 Å from the empty site", "Ir on Al, 2.6 Å from the empty site", "Ir on Al, 2.6 Å from the empty site"], "element_of_the_empty_site": "Ir", "emptiest_Ir_site_before_it_was_emptied": {"neighbours_A": {"Al": [2.59, 2.59, 2.59, 2.59, 2.59, 2.59, 2.59, 2.59], "Ir": [2.99, 2.99, 2.99, 2.99, 2.99, 2.99]}, "next_atom_beyond_those_A": 4.23, "Voronoi_volume_A3": 13.4}, "nearest_atom_to_that_site_now_A": 1.94, "over_the_lowest_form_eV": {"r²SCAN": 4.75}}], "main_hops": [{"hop": 1, "between_forms": ["A", "A"], "atoms_that_move_A": [["Al", 2.86]], "Al_at_the_top": {"neighbours_A": {"Ir": [2.3, 2.3, 2.3, 2.3]}, "next_atom_beyond_those_A": 3.31, "Voronoi_volume_A3": 17.2, "Bader_charge_e": 2.19}, "top_over_its_two_ends_eV": {"r²SCAN": [2.51, 2.51]}, "top_over_the_lowest_form_eV": {"r²SCAN": 2.51}}], "lowest_route_in_any_direction": {"hops_in_a_repeat": 1, "repeat_A": 2.99, "highest_hop": 1, "migration_barrier_eV": {"r²SCAN": 2.51, "PBEsol": 2.45, "RPBE": 2.22}}}], "at_the_interface": [{"defect": "the Al vacancy", "searched": {"PET-MAD": {"starts": 800, "forms": 268, "paths": 303}, "r²SCAN": {"forms": 12, "paths": 5, "further_tops_looked_at": 2}}, "forms": [{"form": "A", "emptiest_Al_site_before_it_was_emptied": {"height_A": -1.24, "neighbours_A": {"Ir": [2.54, 2.54, 2.57, 2.58, 2.63, 2.69], "Ta": [2.75, 3.05, 3.06], "Al": [2.93, 2.97, 3.01, 3.05]}, "next_atom_beyond_those_A": 3.98, "Voronoi_volume_A3": 14.5}, "nearest_atom_to_that_site_now_A": 2.47, "over_the_lowest_form_eV": {"r²SCAN": 0.0}}, {"form": "B", "emptiest_Al_site_before_it_was_emptied": {"height_A": -3.35, "neighbours_A": {"Ir": [2.55, 2.57, 2.58, 2.59, 2.59, 2.59, 2.61, 2.63], "Al": [2.97, 2.98, 2.99, 3.0, 3.0, 3.0]}, "next_atom_beyond_those_A": 4.2, "Voronoi_volume_A3": 13.4}, "nearest_atom_to_that_site_now_A": 2.56, "over_the_lowest_form_eV": {"r²SCAN": 0.02}}, {"form": "C", "emptiest_Al_site_before_it_was_emptied": {"height_A": -3.34, "neighbours_A": {"Ir": [2.57, 2.58, 2.58, 2.59, 2.6, 2.6, 2.61, 2.62], "Al": [2.98, 2.99, 2.99, 3.0, 3.0, 3.01]}, "next_atom_beyond_those_A": 4.17, "Voronoi_volume_A3": 13.4}, "nearest_atom_to_that_site_now_A": 2.57, "over_the_lowest_form_eV": {"r²SCAN": 0.05}}, {"form": "D", "emptiest_Al_site_before_it_was_emptied": {"height_A": -3.34, "neighbours_A": {"Ir": [2.54, 2.58, 2.58, 2.6, 2.6, 2.61, 2.61, 2.61], "Al": [2.98, 2.98, 2.98, 3.0, 3.01, 3.01]}, "next_atom_beyond_those_A": 4.17, "Voronoi_volume_A3": 13.4}, "nearest_atom_to_that_site_now_A": 2.52, "over_the_lowest_form_eV": {"r²SCAN": 0.09}}, {"form": "E", "emptiest_Al_site_before_it_was_emptied": {"height_A": -1.2, "neighbours_A": {"Ir": [2.55, 2.55, 2.59, 2.61, 2.62, 2.72], "Ta": [2.74, 2.88, 3.27], "Al": [2.96, 2.98, 3.04, 3.05]}, "next_atom_beyond_those_A": 3.64, "Voronoi_volume_A3": 14.7}, "nearest_atom_to_that_site_now_A": 2.38, "over_the_lowest_form_eV": {"r²SCAN": 0.09}}, {"form": "F", "emptiest_Al_site_before_it_was_emptied": {"height_A": -1.23, "neighbours_A": {"Ir": [2.52, 2.55, 2.59, 2.6, 2.6, 2.66], "Ta": [2.75, 2.89, 3.23], "Al": [2.95, 2.95, 3.0, 3.01]}, "next_atom_beyond_those_A": 3.77, "Voronoi_volume_A3": 14.3}, "nearest_atom_to_that_site_now_A": 2.4, "over_the_lowest_form_eV": {"r²SCAN": 0.12}}, {"form": "G", "emptiest_Al_site_before_it_was_emptied": {"height_A": -3.25, "neighbours_A": {"Ir": [2.56, 2.58, 2.59, 2.6, 2.62, 2.63, 2.64, 2.66], "Al": [2.93, 2.98, 3.0, 3.01, 3.03, 3.05]}, "next_atom_beyond_those_A": 4.19, "Voronoi_volume_A3": 13.6}, "nearest_atom_to_that_site_now_A": 2.58, "over_the_lowest_form_eV": {"r²SCAN": 0.25}}, {"form": "H", "emptiest_Al_site_before_it_was_emptied": {"height_A": -1.18, "neighbours_A": {"Ir": [2.59, 2.59, 2.6, 2.63, 2.65, 2.68], "Ta": [2.77, 2.79], "Al": [2.98, 2.98, 3.04, 3.04]}, "next_atom_beyond_those_A": 3.35, "Voronoi_volume_A3": 14.8}, "nearest_atom_to_that_site_now_A": 2.44, "over_the_lowest_form_eV": {"r²SCAN": 0.38}}, {"form": "I", "emptiest_Al_site_before_it_was_emptied": {"height_A": -1.17, "neighbours_A": {"Ir": [2.59, 2.62, 2.62, 2.63, 2.64, 2.68], "Ta": [2.77, 2.84, 3.12], "Al": [2.98, 2.99, 3.0, 3.04]}, "next_atom_beyond_those_A": 3.78, "Voronoi_volume_A3": 14.8}, "nearest_atom_to_that_site_now_A": 2.58, "over_the_lowest_form_eV": {"r²SCAN": 0.44}}], "main_hops": [{"hop": 1, "between_forms": ["H", "I"], "atoms_that_move_A": [["Al", 2.86]], "Al_at_the_top": {"height_A": -0.97, "neighbours_A": {"Ir": [2.34, 2.36, 2.43], "Ta": [2.61, 2.72]}, "next_atom_beyond_those_A": 3.12, "Voronoi_volume_A3": 18.2}, "top_over_its_two_ends_eV": {"r²SCAN": [1.35, 1.29]}, "top_over_the_lowest_form_eV": {"r²SCAN": 1.73}}, {"hop": 2, "between_forms": ["G", "A"], "atoms_that_move_A": [["Al", 2.77]], "Al_at_the_top": {"height_A": -2.07, "neighbours_A": {"Ir": [2.32, 2.36, 2.36, 2.42]}, "next_atom_beyond_those_A": 3.17, "Voronoi_volume_A3": 18.0, "Bader_charge_e": 2.14}, "top_over_its_two_ends_eV": {"r²SCAN": [1.51, 1.75]}, "top_over_the_lowest_form_eV": {"r²SCAN": 1.75}}, {"hop": 3, "between_forms": ["A", "E"], "atoms_that_move_A": [["Al", 3.05]], "Al_at_the_top": {"height_A": -0.99, "neighbours_A": {"Ir": [2.29, 2.36, 2.43], "Ta": [2.55, 2.84]}, "next_atom_beyond_those_A": 3.16, "Voronoi_volume_A3": 18.0, "Bader_charge_e": 1.95}, "top_over_its_two_ends_eV": {"r²SCAN": [1.86, 1.77]}, "top_over_the_lowest_form_eV": {"r²SCAN": 1.86}}, {"hop": 4, "between_forms": ["I", "G"], "atoms_that_move_A": [["Al", 2.84]], "Al_at_the_top": {"height_A": -2.05, "neighbours_A": {"Ir": [2.35, 2.36, 2.4, 2.4]}, "next_atom_beyond_those_A": 3.05, "Voronoi_volume_A3": 18.3, "Bader_charge_e": 2.13}, "top_over_its_two_ends_eV": {"r²SCAN": [1.57, 1.76]}, "top_over_the_lowest_form_eV": {"r²SCAN": 2.01}}], "lowest_route_along_[001]": {"hops_in_a_repeat": 5, "repeat_A": {"[001]": 8.98, "[1-10]": 4.23}, "highest_hop": 4, "migration_barrier_eV": {"r²SCAN": 2.01, "PBEsol": 1.92, "RPBE": 1.73}}, "lowest_route_along_[1-10]": {"hops_in_a_repeat": 5, "repeat_A": {"[001]": 8.98, "[1-10]": 4.23}, "highest_hop": 4, "migration_barrier_eV": {"r²SCAN": 2.01, "PBEsol": 1.92, "RPBE": 1.73}}}], "result": {"in the perfect crystal": {"migration_barrier_eV": {"r²SCAN": 2.51, "PBEsol": 2.45, "RPBE": 2.22}}, "along [001]": {"migration_barrier_eV": {"r²SCAN": 2.01, "PBEsol": 1.92, "RPBE": 1.73}}, "along [1-10]": {"migration_barrier_eV": {"r²SCAN": 2.01, "PBEsol": 1.92, "RPBE": 1.73}}, "segregation_energy_eV_negative_if_bound": {"r²SCAN": 0.97, "PBEsol": 0.87, "RPBE": 0.83}, "easiest_top_over_the_lowest_state_in_the_perfect_crystal_eV": {"r²SCAN": 2.97, "PBEsol": 2.79, "RPBE": 2.56}, "easiest_direction_less_the_perfect_crystal_eV": {"r²SCAN": -0.5, "PBEsol": -0.54, "RPBE": -0.49}, "agreement": "The methods agree on the sign. In r²SCAN, PBEsol and RPBE the migration barrier is lower along the interface. They span 0.05 eV, or 9% of the largest.", "with_the_segregation_energy_counted": {"about": "That difference plus the segregation energy is the change in the activation energy of the flux that this defect carries, while it's dilute and in equilibrium with the perfect crystal. A strongly bound one soon fills its sites, and then gains less. Another defect may carry more.", "easiest_direction_less_the_perfect_crystal_eV": {"r²SCAN": 0.47, "PBEsol": 0.34, "RPBE": 0.34}, "agreement": "The methods agree on the sign. In r²SCAN, PBEsol and RPBE that flux has a higher activation energy along the interface. They span 0.13 eV, or 28% of the largest."}, "second_code": "On the same structures and the relaxations' k-points, r²SCAN gives the easiest route a migration barrier of 2.01 eV in our DFT code and 2.00 eV in VASP, 1% apart.", "log10_rates": {"about": "The common logarithm of (kT/h) exp(−E/kT), per second, with that migration barrier as E. The prefactor is assumed, and entropies and correlation are left out, so it may be off by a few powers of ten. It's for a defect that is already there.", "at_100_C": {"easiest direction": {"r²SCAN": -14.3, "PBEsol": -13.0, "RPBE": -10.5, "spread": 3.8}, "perfect crystal": {"r²SCAN": -21.0, "PBEsol": -20.2, "RPBE": -17.1, "spread": 3.9}}, "at_400_C": {"easiest direction": {"r²SCAN": -1.9, "PBEsol": -1.2, "RPBE": 0.2, "spread": 2.1}, "perfect crystal": {"r²SCAN": -5.6, "PBEsol": -5.2, "RPBE": -3.5, "spread": 2.1}}}}, "structures": {"of": "the Al vacancy, at the interface, relaxed in r²SCAN", "cell_A": [[8.9807, 4.2335, 0.0], [-8.9807, 8.4671, 0.0], [-0.5475, 1.3397, 24.128]], "interface_at_z_A": 12.06, "symbols": "Ir Ir Ir Ir Ir Ir Ir Ir Ir N N N N N N N N N N N N N N N N Ta Ta Ta Ta Ta Ta Ta Ta Ta Ta Ta Ta Ta Ta Ta Ta Al Al Al Al Al Al Al Al Al Ir Ir Ir Ir Ir Ir Ir Ir Ir Ir Ir Ir Ir Ir Ir Ir Ir Ir Ir Ir Ir Ir Ir Ir Ir Ir Ir Ir Ir Ir Ir Ir Ir Ir Ir Ir Ir Ir Ir Ir Ir Ir Ir Ir Ir Ta Ta Ta Ta Ta Ta Ta Ta Ta Ta Ta Ta Ta Ta Ta Ta N N N N N N N N N N N N N N N N Ta Ta Ta Ta Ta Ta Ta Ta Ta Ta Ta Ta Ta Ta Ta Ta N N N N N N N N N N N N N N N N Ta Ta Ta Ta Ta Ta Ta Ta Ta Ta Ta Ta Ta Ta Ta Ta Al Al Al Al Al Al Al Al Al Al Al Al Al Al Al Al Al Al Al Al Al Al Al Al Al Al Al Al Al Al Al Al Al Al Al Al Al Al Al Al Al Al Al Al", "lowest_form_A": [[-6.64, 8.97, 0.27], [-3.8, 4.73, 0.18], [-3.69, 8.99, 0.25], [8.36, 4.71, 0.3], [-0.78, 4.68, 0.17], [-0.74, 9.01, 0.24], [2.31, 4.66, 0.25], [2.21, 8.99, 0.21], [5.35, 4.68, 0.31], [-1.95, 5.71, 20.5], [-3.05, 8.35, 20.5], [1.94, 2.75, 20.56], [0.83, 5.42, 20.51], [-0.24, 8.09, 20.49], [-1.38, 10.71, 20.54], [-4.21, 10.96, 20.55], [3.62, 5.14, 20.52], [2.54, 7.82, 20.5], [1.43, 10.46, 20.53], [6.43, 4.88, 20.53], [5.32, 7.54, 20.53], [-4.74, 5.98, 20.51], [-5.87, 8.61, 20.51], [0.28, 13.1, 20.53], [-0.87, 3.03, 20.56], [-3.43, 4.99, 21.98], [-4.5, 7.65, 21.97], [0.4, 1.99, 22.04], [-0.69, 4.71, 21.98], [-1.68, 7.38, 21.95], [-2.86, 9.98, 22.02], [-5.72, 10.21, 22.03], [2.09, 4.4, 21.99], [1.09, 7.09, 21.97], [-0.03, 9.74, 22.0], [4.91, 4.15, 22.01], [3.82, 6.78, 22.0], [2.78, 9.49, 21.99], [-7.35, 7.91, 21.99], [-1.23, 12.38, 22.0], [6.56, 6.49, 22.03], [3.87, 2.61, 0.28], [-2.27, 6.85, 0.22], [-2.15, 11.09, 0.26], [0.87, 2.57, 0.29], [0.72, 6.83, 0.22], [0.79, 11.09, 0.25], [3.76, 6.8, 0.23], [-5.24, 6.85, 0.24], [-2.18, 2.55, 0.26], [2.31, 2.58, 2.43], [-3.72, 6.84, 2.4], [-3.68, 11.06, 2.46], [-0.7, 2.59, 2.4], [-0.73, 6.82, 2.37], [-0.7, 11.07, 2.45], [2.26, 6.82, 2.37], [-6.7, 6.84, 2.43], [5.27, 6.82, 2.39], [2.28, 4.71, 4.49], [-3.7, 8.94, 4.54], [5.27, 4.72, 4.52], [-0.72, 4.71, 4.47], [-0.71, 8.94, 4.52], [8.27, 4.72, 4.54], [2.28, 8.95, 4.5], [-6.7, 8.95, 4.54], [-3.72, 4.71, 4.49], [2.28, 6.83, 6.59], [-3.72, 11.06, 6.66], [5.27, 6.84, 6.61], [-0.71, 6.83, 6.59], [-0.72, 11.07, 6.65], [-0.72, 2.6, 6.62], [-6.72, 6.84, 6.64], [2.27, 2.6, 6.64], [-3.71, 6.83, 6.62], [2.29, 8.94, 8.7], [5.25, 4.73, 8.74], [-3.67, 4.72, 8.69], [-0.73, 8.94, 8.72], [8.24, 4.72, 8.75], [-0.69, 4.74, 8.68], [-6.74, 8.94, 8.75], [2.27, 4.74, 8.7], [-3.75, 8.94, 8.75], [-6.75, 6.74, 10.95], [5.3, 6.91, 10.89], [-3.66, 6.82, 10.84], [-0.85, 11.08, 10.96], [-0.74, 2.69, 10.9], [-0.61, 6.9, 10.87], [2.2, 2.67, 10.92], [2.32, 6.91, 10.89], [-3.84, 11.08, 10.96], [-3.5, 4.93, 13.25], [-4.59, 7.6, 13.26], [0.53, 2.06, 13.25], [-0.67, 4.69, 13.26], [-1.84, 7.28, 13.22], [-2.86, 10.02, 13.25], [-5.64, 10.28, 13.26], [2.19, 4.46, 13.27], [0.97, 7.0, 13.2], [-0.09, 9.69, 13.13], [5.04, 4.22, 13.28], [3.82, 6.78, 13.22], [2.68, 9.43, 13.24], [-7.32, 7.9, 13.28], [-1.12, 12.41, 13.3], [6.68, 6.53, 13.24], [-1.99, 5.67, 14.72], [-3.09, 8.34, 14.72], [2.0, 2.79, 14.73], [0.84, 5.41, 14.73], [-0.3, 8.04, 14.67], [-1.36, 10.72, 14.7], [-4.17, 11.0, 14.73], [3.67, 5.16, 14.74], [2.51, 7.77, 14.69], [1.4, 10.44, 14.69], [6.49, 4.9, 14.75], [5.33, 7.51, 14.71], [-4.79, 5.93, 14.72], [-5.87, 8.62, 14.75], [-8.66, 8.88, 14.76], [-0.82, 3.03, 14.72], [-3.46, 4.97, 16.15], [-4.58, 7.62, 16.17], [0.48, 2.07, 16.18], [-0.65, 4.7, 16.16], [-1.77, 7.35, 16.15], [-2.88, 10.0, 16.16], [-5.69, 10.27, 16.18], [2.16, 4.44, 16.17], [1.03, 7.09, 16.14], [-0.08, 9.73, 16.14], [4.98, 4.18, 16.18], [3.84, 6.82, 16.16], [2.71, 9.46, 16.15], [-7.38, 7.88, 16.18], [-1.19, 12.38, 16.18], [6.66, 6.56, 16.17], [-1.96, 5.68, 17.61], [-3.08, 8.34, 17.61], [1.97, 2.77, 17.64], [0.84, 5.42, 17.62], [-0.27, 8.07, 17.6], [-1.39, 10.71, 17.62], [-4.2, 10.98, 17.63], [3.65, 5.15, 17.63], [2.53, 7.8, 17.61], [1.41, 10.45, 17.61], [6.46, 4.89, 17.64], [5.34, 7.53, 17.62], [-4.76, 5.95, 17.61], [-5.88, 8.6, 17.63], [-8.69, 8.86, 17.64], [-0.84, 3.04, 17.63], [-3.45, 4.98, 19.07], [-4.57, 7.63, 19.07], [0.47, 2.06, 19.1], [-0.65, 4.71, 19.08], [-1.76, 7.36, 19.05], [-2.88, 10.01, 19.08], [-5.7, 10.27, 19.09], [2.15, 4.44, 19.08], [1.04, 7.1, 19.06], [-0.08, 9.74, 19.07], [4.96, 4.18, 19.09], [3.84, 6.82, 19.07], [2.73, 9.48, 19.07], [-7.38, 7.89, 19.09], [-1.21, 12.38, 19.09], [6.64, 6.56, 19.09], [3.79, 4.71, 2.36], [-2.2, 8.95, 2.38], [6.79, 4.71, 2.4], [0.77, 4.7, 2.31], [0.77, 8.95, 2.36], [-8.17, 8.95, 2.41], [3.76, 8.94, 2.33], [-5.18, 8.95, 2.41], [-2.23, 4.7, 2.31], [3.77, 6.83, 4.49], [-2.2, 11.06, 4.55], [-2.21, 2.6, 4.5], [0.78, 6.83, 4.48], [0.78, 11.06, 4.54], [0.79, 2.6, 4.51], [-5.21, 6.83, 4.53], [3.78, 2.6, 4.54], [-2.22, 6.83, 4.5], [3.76, 8.95, 6.64], [6.76, 4.72, 6.65], [-2.21, 4.72, 6.6], [0.78, 8.95, 6.64], [-8.21, 8.94, 6.66], [0.78, 4.72, 6.6], [-5.22, 8.94, 6.66], [3.77, 4.72, 6.62], [-2.2, 8.95, 6.67], [-5.24, 6.82, 8.8], [-2.2, 2.62, 8.76], [-2.18, 6.85, 8.76], [0.75, 11.01, 8.88], [0.76, 2.61, 8.78], [0.81, 6.89, 8.77], [3.73, 2.6, 8.81], [3.78, 6.86, 8.75], [-2.25, 11.05, 8.83], [-5.3, 8.89, 10.89], [-2.12, 4.81, 10.86], [-2.16, 8.92, 10.83], [-8.28, 8.95, 10.89], [0.79, 4.79, 10.87], [3.71, 4.8, 10.88], [3.83, 8.96, 10.81], [6.7, 4.75, 10.89]], "top_of_the_easiest_route_A": [[-6.64, 8.97, 0.27], [-3.8, 4.73, 0.18], [-3.69, 8.99, 0.25], [8.36, 4.71, 0.3], [-0.78, 4.68, 0.17], [-0.74, 9.01, 0.24], [2.31, 4.66, 0.25], [2.21, 8.99, 0.21], [5.35, 4.68, 0.31], [-1.95, 5.71, 20.5], [-3.05, 8.35, 20.5], [1.94, 2.75, 20.56], [0.83, 5.42, 20.51], [-0.24, 8.09, 20.49], [-1.38, 10.71, 20.54], [-4.21, 10.96, 20.55], [3.62, 5.14, 20.52], [2.54, 7.82, 20.5], [1.43, 10.46, 20.53], [6.43, 4.88, 20.53], [5.32, 7.54, 20.53], [-4.74, 5.98, 20.51], [-5.87, 8.61, 20.51], [0.28, 13.1, 20.53], [-0.87, 3.03, 20.56], [-3.43, 4.99, 21.98], [-4.5, 7.65, 21.97], [0.4, 1.99, 22.04], [-0.69, 4.71, 21.98], [-1.68, 7.38, 21.95], [-2.86, 9.98, 22.02], [-5.72, 10.21, 22.03], [2.09, 4.4, 21.99], [1.09, 7.09, 21.97], [-0.03, 9.74, 22.0], [4.91, 4.15, 22.01], [3.82, 6.78, 22.0], [2.78, 9.49, 21.99], [-7.35, 7.91, 21.99], [-1.23, 12.38, 22.0], [6.56, 6.49, 22.03], [3.87, 2.61, 0.28], [-2.27, 6.85, 0.22], [-2.15, 11.09, 0.26], [0.87, 2.57, 0.29], [0.72, 6.83, 0.22], [0.79, 11.09, 0.25], [3.76, 6.8, 0.23], [-5.24, 6.85, 0.24], [-2.18, 2.55, 0.26], [2.31, 2.58, 2.43], [-3.72, 6.83, 2.39], [-3.68, 11.05, 2.46], [-0.7, 2.58, 2.4], [-0.73, 6.82, 2.36], [-0.69, 11.06, 2.45], [2.27, 6.82, 2.36], [-6.7, 6.84, 2.42], [5.27, 6.82, 2.38], [2.28, 4.7, 4.48], [-3.69, 8.93, 4.53], [5.28, 4.7, 4.51], [-0.71, 4.7, 4.46], [-0.7, 8.92, 4.51], [8.28, 4.71, 4.53], [2.28, 8.93, 4.49], [-6.7, 8.94, 4.53], [-3.7, 4.7, 4.47], [2.28, 6.82, 6.58], [-3.73, 11.05, 6.64], [5.28, 6.81, 6.59], [-0.69, 6.82, 6.58], [-0.73, 11.04, 6.64], [-0.71, 2.58, 6.6], [-6.68, 6.81, 6.62], [2.27, 2.59, 6.61], [-3.68, 6.81, 6.61], [2.34, 8.92, 8.72], [5.24, 4.7, 8.73], [-3.65, 4.68, 8.66], [-0.72, 8.93, 8.74], [8.18, 4.73, 8.71], [-0.68, 4.7, 8.67], [-6.66, 8.97, 8.69], [2.26, 4.71, 8.69], [-3.72, 8.92, 8.73], [-6.38, 6.61, 11.02], [5.29, 6.79, 10.88], [-3.59, 6.72, 10.8], [-1.06, 10.94, 11.11], [-0.75, 2.61, 10.92], [-0.61, 6.82, 10.85], [2.17, 2.61, 10.95], [2.33, 6.82, 10.87], [-3.87, 11.06, 10.94], [-3.49, 4.94, 13.25], [-4.58, 7.61, 13.26], [0.53, 2.06, 13.21], [-0.66, 4.7, 13.26], [-1.85, 7.29, 13.23], [-2.88, 10.02, 13.28], [-5.64, 10.29, 13.26], [2.18, 4.47, 13.27], [0.96, 7.02, 13.21], [-0.11, 9.74, 13.26], [5.03, 4.22, 13.28], [3.82, 6.76, 13.23], [2.67, 9.43, 13.26], [-7.33, 7.92, 13.23], [-1.13, 12.44, 13.31], [6.68, 6.53, 13.24], [-1.98, 5.67, 14.72], [-3.09, 8.34, 14.73], [1.99, 2.79, 14.72], [0.84, 5.42, 14.73], [-0.3, 8.06, 14.7], [-1.38, 10.74, 14.74], [-4.18, 11.01, 14.74], [3.66, 5.16, 14.74], [2.51, 7.78, 14.7], [1.41, 10.46, 14.72], [6.49, 4.92, 14.76], [5.33, 7.52, 14.7], [-4.79, 5.94, 14.72], [-5.88, 8.62, 14.73], [-8.66, 8.88, 14.76], [-0.82, 3.03, 14.71], [-3.46, 4.97, 16.16], [-4.58, 7.62, 16.16], [0.48, 2.07, 16.17], [-0.65, 4.71, 16.16], [-1.78, 7.36, 16.16], [-2.89, 10.01, 16.18], [-5.69, 10.28, 16.17], [2.16, 4.45, 16.17], [1.03, 7.09, 16.15], [-0.08, 9.74, 16.17], [4.97, 4.19, 16.18], [3.84, 6.83, 16.16], [2.71, 9.47, 16.16], [-7.38, 7.89, 16.17], [-1.2, 12.39, 16.19], [6.65, 6.57, 16.17], [-1.96, 5.68, 17.61], [-3.08, 8.34, 17.62], [1.97, 2.78, 17.63], [0.84, 5.42, 17.62], [-0.27, 8.07, 17.61], [-1.39, 10.72, 17.63], [-4.2, 10.98, 17.64], [3.65, 5.16, 17.63], [2.53, 7.8, 17.61], [1.41, 10.46, 17.62], [6.46, 4.89, 17.64], [5.33, 7.54, 17.62], [-4.77, 5.95, 17.61], [-5.88, 8.6, 17.62], [-8.69, 8.87, 17.64], [-0.84, 3.04, 17.63], [-3.45, 4.98, 19.07], [-4.57, 7.63, 19.07], [0.47, 2.06, 19.1], [-0.65, 4.71, 19.08], [-1.76, 7.36, 19.06], [-2.89, 10.01, 19.09], [-5.7, 10.27, 19.09], [2.15, 4.44, 19.08], [1.04, 7.1, 19.06], [-0.08, 9.75, 19.08], [4.96, 4.18, 19.1], [3.84, 6.83, 19.08], [2.73, 9.48, 19.07], [-7.38, 7.89, 19.09], [-1.21, 12.38, 19.1], [6.64, 6.56, 19.09], [3.79, 4.7, 2.36], [-2.2, 8.94, 2.38], [6.8, 4.7, 2.4], [0.78, 4.7, 2.31], [0.78, 8.94, 2.35], [-8.17, 8.94, 2.41], [3.76, 8.93, 2.33], [-5.18, 8.94, 2.4], [-2.23, 4.7, 2.3], [3.78, 6.82, 4.47], [-2.18, 11.05, 4.56], [-2.2, 2.58, 4.49], [0.79, 6.82, 4.47], [0.79, 11.05, 4.55], [0.79, 2.58, 4.51], [-5.21, 6.81, 4.53], [3.79, 2.58, 4.53], [-2.21, 6.82, 4.49], [3.79, 8.94, 6.6], [6.76, 4.68, 6.62], [-2.18, 4.7, 6.58], [0.8, 8.98, 6.68], [-8.2, 8.88, 6.67], [0.79, 4.7, 6.59], [-5.2, 8.92, 6.62], [3.77, 4.7, 6.61], [-2.2, 8.94, 6.64], [-5.21, 6.8, 8.74], [-2.2, 2.59, 8.75], [-2.16, 6.82, 8.73], [0.78, 11.93, 10.01], [0.77, 2.54, 8.81], [0.81, 6.84, 8.72], [3.74, 2.59, 8.8], [3.78, 6.82, 8.72], [-2.22, 11.03, 8.79], [-5.28, 8.92, 10.86], [-2.12, 4.68, 10.85], [-2.28, 8.81, 10.84], [0.78, 4.71, 10.86], [0.84, 8.97, 10.76], [3.69, 4.69, 10.87], [3.94, 8.81, 10.83], [6.72, 4.72, 10.87]]}, "notes_on_the_results": {"doubts": ["Its vacancy lies about as far above the perfect crystal's in the second layer as in the first, for a reason that we haven't traced."]}, "run_times": ["search for forms and paths on the learned potential PET-MAD (219 atoms): 7,935 s on 16 vCPUs (AMD EPYC).", "r²SCAN relaxations of forms, paths and saddles in our DFT code, 14 runs (219 atoms): 772 to 3,578 s each on 16 vCPUs (AMD EPYC, Intel Xeon).", "search for forms and paths on the learned potential PET-MAD, 6 runs (127 to 219 atoms): 3 to 1,503 s each on 8 vCPUs (AMD EPYC, Intel Xeon).", "r²SCAN single point, with a search for lower electronic states, in our DFT code, 23 runs (127 to 220 atoms): 37 to 78 s each on one H200.", "PBEsol stresses of the perfect crystal, for its lattice, in our DFT code (2 atoms): 8 s on 16 vCPUs (AMD EPYC).", "PBEsol single point, with a search for lower electronic states, in our DFT code, 7 runs (127 to 220 atoms): 20 to 38 s each on one H200.", "RPBE stresses of the perfect crystal, for its lattice, in our DFT code (2 atoms): 8 s on 16 vCPUs (AMD EPYC).", "RPBE single point, with a search for lower electronic states, in our DFT code, 7 runs (127 to 220 atoms): 26 to 39 s each on one H200.", "r²SCAN relaxations of forms, paths and saddles in our DFT code, 6 runs (127 atoms): 196 to 1,417 s each on 8 vCPUs (AMD EPYC, Intel Xeon).", "r²SCAN single point, with a search for lower electronic states, in our DFT code (128 atoms): 322 s on 16 vCPUs (AMD EPYC)."]}